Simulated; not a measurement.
{"material": "amorphous As₃₅Si₉Te₄₁.₄Se₁₄.₆", "family": "chalcogenide glasses", "design": {"Ge": 0, "As": 35, "Sb": 0, "Si": 9, "Ga": 0, "chalcogens": {"Te": 74, "Se": 26}}, "nominal_atomic_percent": {"As": 35, "Si": 9, "Te": 41.44, "Se": 14.56}, "method": "One small cell of this glass, which a learned potential quenched from the melt. r²SCAN-D3 in the DFT code relaxed the atoms without spin, in a cell whose volume the potential had set, and HSE06 was run on the result. A gap lies between a cell's highest filled and lowest empty levels at Γ. The gap without tail states leaves about four orbitals per hundred atoms out of each band. The formation energy is from the elements' crystals, with no correction. The quench is many orders of magnitude faster than any real melt's, and the glass has no hydrogen or pores, so a deposited film may be denser or lighter. This composition may crystallise or unmix when it is really melted. In tests r²SCAN-D3 lowered the potential's resting cells by 20 to 75 meV/atom, so the potential's structures are approximate.", "check_against_measurements": "None of these values has been checked against measurements.", "atoms_in_the_cell": {"As": 28, "Se": 11, "Si": 7, "Te": 33}, "shows_crystalline_order": false, "formation_energy_ev_per_atom": 0.039, "r2scan_gap_ev": 0.736, "r2scan_gap_without_tail_states_ev": 1.233, "hse06_gap_ev": 1.05, "hse06_gap_without_tail_states_ev": 1.615, "relaxation": {"converged": true, "steps": 16, "energy_change_ev": -3.169, "largest_force_left_ev_per_angstrom": 0.049}, "structure_from_the_learned_potential": {"cubic_cell_side_angstrom": 13.707, "positions_angstrom": {"As": [[11.235, 12.169, 11.143], [7.657, 2.237, 10.706], [12.536, 7.844, 1.855], [2.424, 1.056, 8.639], [13.195, 11.822, 9.59], [5.178, 7.015, 10.556], [10.94, 9.742, 11.7], [5.705, 12.389, 3.652], [2.616, 4.696, 11.418], [13.223, 0.953, 5.416], [2.982, 7.151, 11.695], [3.757, 7.59, 8.501], [7.914, 6.114, 8.575], [5.516, 5.216, 6.181], [3.823, 4.612, 2.789], [11.106, 6.001, 10.404], [3.223, 4.219, 6.232], [10.182, 4.654, 12.394], [11.779, 11.279, 2.537], [10.434, 7.407, 0.585], [9.445, 0.023, 5.081], [9.769, 4.446, 8.705], [0.295, 8.44, 9.643], [2.308, 7.399, 1.766], [0.95, 4.94, 9.592], [1.227, 13.291, 1.675], [1.712, 8.963, 7.681], [10.738, 5.346, 6.598]], "Se": [[5.079, 7.577, 6.533], [4.824, 12.429, 1.35], [0.967, 6.977, 6.518], [7.999, 5.783, 12.239], [9.429, 3.991, 5.051], [9.919, 2.436, 11.476], [5.784, 5.553, 3.82], [0.887, 10.385, 10.94], [8.768, 9.272, 10.645], [7.652, 11.064, 3.036], [12.845, 1.779, 9.916]], "Si": [[8.963, 6.998, 10.531], [0.754, 2.768, 8.638], [2.381, 5.736, 7.877], [4.189, 10.276, 1.703], [4.0, 6.983, 0.137], [10.3, 5.021, 3.184], [8.924, 11.392, 4.892]], "Te": [[4.845, 4.457, 10.054], [0.419, 11.852, 3.675], [9.242, 7.554, 6.85], [1.059, 1.981, 2.647], [12.121, 9.752, 8.375], [7.769, 13.235, 10.956], [12.644, 13.095, 13.281], [4.171, 10.239, 4.212], [10.731, 3.372, 1.392], [1.931, 9.803, 0.746], [0.699, 0.953, 11.806], [5.011, 4.676, 0.44], [9.753, 9.968, 0.34], [4.427, 2.139, 7.361], [0.375, 6.251, 0.419], [4.865, 10.523, 10.226], [12.485, 6.125, 3.853], [7.104, 1.846, 0.524], [1.609, 13.437, 6.489], [10.92, 9.888, 4.605], [8.584, 13.25, 13.692], [4.029, 11.427, 7.744], [4.997, 13.044, 11.311], [6.286, 12.998, 7.113], [10.726, 0.023, 2.782], [6.946, 1.72, 3.251], [5.82, 8.699, 0.548], [13.483, 3.399, 6.395], [11.347, 13.446, 6.867], [7.8, 10.614, 6.999], [3.935, 2.008, 3.271], [8.167, 2.272, 8.108], [8.704, 6.804, 2.442]]}}, "structure_relaxed_by_dft": {"cubic_cell_side_angstrom": 13.707, "positions_angstrom": {"As": [[10.971, 12.132, 11.088], [7.428, 2.194, 10.629], [12.702, 7.729, 1.668], [2.023, 0.89, 8.709], [12.962, 11.934, 9.561], [5.151, 7.306, 10.289], [10.901, 9.757, 11.727], [5.512, 12.084, 3.83], [2.928, 4.616, 11.382], [12.918, 1.014, 5.617], [3.031, 7.113, 11.555], [3.701, 7.618, 8.355], [7.89, 6.06, 8.473], [5.594, 5.05, 6.265], [3.875, 4.676, 2.789], [11.174, 5.978, 10.168], [3.313, 4.002, 6.328], [10.204, 4.805, 12.183], [11.907, 11.395, 2.709], [10.613, 7.31, 0.386], [9.327, 0.049, 5.152], [9.872, 4.476, 8.532], [0.042, 8.398, 9.963], [2.368, 7.638, 1.533], [1.16, 4.905, 9.688], [1.004, 0.079, 1.614], [1.166, 8.941, 7.838], [10.748, 5.543, 6.434]], "Se": [[5.024, 7.397, 6.409], [4.96, 12.544, 1.478], [0.96, 6.898, 6.554], [8.07, 5.936, 12.044], [9.988, 3.75, 4.906], [9.674, 2.52, 11.564], [5.895, 5.337, 3.855], [0.805, 10.568, 10.796], [8.89, 9.289, 10.449], [7.54, 10.789, 3.457], [12.82, 1.987, 10.569]], "Si": [[9.073, 7.041, 10.276], [0.589, 2.74, 8.952], [2.442, 5.645, 7.862], [4.149, 10.423, 1.424], [4.117, 7.17, 13.675], [10.888, 4.781, 3.069], [8.909, 11.429, 5.137]], "Te": [[5.166, 4.675, 9.922], [0.559, 12.135, 3.592], [8.76, 7.279, 6.324], [0.596, 2.448, 2.557], [12.168, 9.568, 8.199], [7.538, 13.221, 11.377], [12.441, 12.961, 13.314], [3.998, 9.893, 3.879], [11.888, 3.262, 1.309], [1.932, 9.967, 0.363], [0.635, 0.097, 11.506], [5.1, 4.906, 0.459], [9.811, 9.846, 0.411], [4.2, 2.156, 8.033], [0.593, 6.175, 0.281], [4.808, 10.547, 10.416], [12.626, 6.408, 3.892], [8.043, 2.213, 1.046], [1.38, 13.467, 6.376], [10.899, 9.959, 4.666], [8.656, 13.299, 0.361], [4.106, 11.14, 7.739], [4.745, 13.07, 11.507], [6.202, 12.977, 7.476], [10.635, 0.007, 2.895], [6.64, 1.678, 3.371], [5.822, 9.028, 0.099], [13.237, 3.368, 6.778], [11.089, 13.596, 7.126], [8.204, 11.019, 7.519], [3.99, 2.009, 2.679], [7.778, 2.116, 8.107], [9.011, 6.152, 2.049]]}}, "run_times": ["a learned potential's quench at 0.5 K/ps in LAMMPS, 4 melts to a run, 4 runs (399 to 401 atoms): 4,662 to 5,001 s each on 4 vCPUs (Intel Xeon).", "a learned potential's quench of 6 small cells in LAMMPS (80 atoms): 277 s on 4 vCPUs (AMD EPYC).", "r²SCAN-D3 relaxation, 6 runs (79 to 81 atoms): 178 to 481 s each on 16 vCPUs (AMD EPYC).", "r²SCAN-D3 single point, 6 runs (79 to 81 atoms): 10 to 14 s each on 16 vCPUs (AMD EPYC).", "HSE06 single point, 6 runs (79 to 81 atoms): 43 to 75 s each on 16 vCPUs (AMD EPYC, Intel Xeon)."]}